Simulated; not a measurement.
{"formula": "Y3Pt4Al4", "space_group": "Immm", "property": "Bader charges", "method": {"name": "r²SCAN, with Bader's analysis of the density", "program": "our DFT code", "known_error": "In our tests on over 100 crystals, our DFT code's and VASP's mean charges of an element differed by 0.01 e in the median, and by about 0.3 e at most, in perchlorates, where our DFT code's match a calculation with all the electrons."}, "notes": ["Sites are numbered by element in the order of the structure's list, and are given only where an element's atoms differ by 0.05 e or more.", "A Bader charge is not an oxidation state: in a salt it's usually smaller, and in an alloy it also counts how the atoms share the space.", "Our own script averages the atoms' charges, and gives any maximum of the density on a bond between two like atoms of a non-metal or metalloid to those atoms.", "Electrons between the atoms, as in an electride, count as an atom's unless the density has a maximum there.", "The values leave out spin–orbit coupling."], "values": {"mean_charges_e": {"Y": 1.76, "Pt": -3.03, "Al": 1.71}, "charges_of_unlike_sites_e": {"Y1": 1.84, "Y2": 1.72, "Pt1": -2.37, "Pt2": -3.7}, "mean_basin_volumes_Å3": {"Y": 14.8, "Pt": 33.1, "Al": 7.9}}, "structure": {"cell": {"a": 4.118, "b": 7.168, "c": 14.11}, "sites": [["Y", "2a", 0, 0, 0], ["Y", "4j", 0.5, 0, 0.3805], ["Pt", "4h", 0, 0.205, 0.5], ["Pt", "4i", 0, 0, 0.217], ["Al", "8l", 0, 0.3025, 0.3221]], "relaxed_in": "r²SCAN", "starting_structure": "a guess, made by putting other elements into a known structure and scaling its cell"}, "ground_state": {"method": "r²SCAN", "program": "our DFT code", "energy_above_hull_meV_per_atom": 14, "magnetic_order": "none"}, "run_times": {"this_property": ["Our DFT code, r²SCAN single point with Bader charges (11 atoms, 432 k-points): 34 s on 4 vCPUs (AMD EPYC)."]}}